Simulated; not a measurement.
{"series": "Local modes of an interstitial atom in silicon", "what_changes": "the atom, with its charge", "about": "These values are gathered from the members' own records, and the series may have further members that aren't given here. A pair of members is compared in the methods that have both. The methods disagree on it if two put it in opposite orders, each by more than any stated margin, and it's otherwise too close to tell if one is within that margin. Signs are counted likewise. A percentage is null where the mean size is within the margin. Agreement between methods doesn't show that they're right.", "quantities": [{"quantity": "the harmonic wavenumber of the highest local vibrational mode of the defect's light atoms and their neighbours, in cm⁻¹", "methods_and_checks": [{"for": ["H_i(+1)", "H_i(-1)"], "about": "Plane-wave PAW DFT in VASP, by finite displacements, in cells of 64 to 224 sites. Each method relaxes the defect itself, on one fixed lattice. A mode counts as local only outside the host's phonon bands, so a defect with none may still vibrate faster than one whose mode lies in a gap between them. Another method's value is for the mode that is highest in r²SCAN, though it may not be that method's own highest. It's r²SCAN's value times their ratio, which may be from a smaller cell or fewer k-points. A small v is a vacancy. For modes of H, r²SCAN passed a check against 43 measured lines, mostly stretches, in Si, Ge, III–V and II–VI compounds and oxides. Taking the anharmonic fundamental where one is given, it was 3.3% off on average and 12% at worst, and its changes between defects in one host were 15% off, with the right sign in all 61 that were over 3%. Ten of those stretches have only a harmonic value, which was 5% too high on average. With the same anharmonic shifts, HSE06 was about 4% off (mostly too high), PBEsol 6% (mostly too low) and RPBE 3%."}, {"for": ["Li_i(+1)", "Be_i(+2)", "B_i(+1)", "B_i(-1)", "C_i(+1)", "C_i(-1)", "C_i(0)", "N_i(+1)", "N_i(-1)", "N_i(0)", "O_i(0)", "F_i(+1)", "F_i(-1)", "Na_i(+1)", "Mg_i(+1)", "Mg_i(+2)", "Al_i(+1)", "Al_i(+2)", "Si_i(+2)", "Si_i(-1)", "Si_i(0)", "Cl_i(+1)"], "about": "Plane-wave PAW DFT in VASP, by finite displacements, in cells of 64 to 224 sites. Each method relaxes the defect itself, on one fixed lattice. A mode counts as local only outside the host's phonon bands, so a defect with none may still vibrate faster than one whose mode lies in a gap between them. Another method's value is for the mode that is highest in r²SCAN, though it may not be that method's own highest. It's r²SCAN's value times their ratio, which may be from a smaller cell or fewer k-points. A small v is a vacancy. For modes of heavier atoms, r²SCAN passed a check against 45 measured lines in semiconductors, with none in an oxide. It found no mode for one. Its harmonic values of the rest were 2.0% off on average and 9% at worst, and its changes between defects in one host were 8% off, with the right sign in 269 of the 270 that were over 3%. HSE06 was about 2% off, and PBEsol and RPBE 3 to 4% too low."}], "members": [{"member": "H_i(+1)", "note": "In r²SCAN it lies 308% above the host's phonon bands. The light atom with the largest share is H (99%), which is nearest to Si at 1.58 Å and Si at 1.58 Å.", "r²SCAN": 2118.0, "HSE06": 2128.0, "PBEsol": 2044.0, "RPBE": 2055.0}, {"member": "H_i(-1)", "note": "In r²SCAN it lies 114% above the host's phonon bands. The light atom with the largest share is H (98%), which is nearest to Si at 1.68 Å. It's sensitive to the cell's size.", "r²SCAN": 1109.0, "PBEsol": 927.0, "RPBE": 987.0}, {"member": "Li_i(+1)", "note": "In r²SCAN no such mode was found."}, {"member": "Be_i(+2)", "note": "In r²SCAN no such mode was found."}, {"member": "B_i(+1)", "note": "In r²SCAN it lies 40% above the host's phonon bands. The light atom with the largest share is B (85%), which is nearest to Si at 2.02 Å and Si at 2.10 Å.", "r²SCAN": 725.0, "HSE06": 741.0, "PBEsol": 686.0, "RPBE": 691.0}, {"member": "B_i(-1)", "note": "In r²SCAN it lies 58% above the host's phonon bands. The light atom with the largest share is B (83%), which is nearest to Si at 1.94 Å and Si at 2.00 Å.", "r²SCAN": 819.0, "HSE06": 830.0, "PBEsol": 798.0, "RPBE": 801.0}, {"member": "C_i(+1)", "note": "In r²SCAN it lies 69% above the host's phonon bands. The light atom with the largest share is C (73%), which is nearest to Si at 1.77 Å and Si at 1.85 Å.", "r²SCAN": 876.0, "HSE06": 892.0, "PBEsol": 848.0, "RPBE": 850.0}, {"member": "C_i(-1)", "note": "In r²SCAN it lies 91% above the host's phonon bands. The light atom with the largest share is C (82%), which is nearest to Si at 1.76 Å and Si at 1.80 Å.", "r²SCAN": 994.0, "HSE06": 1001.0, "PBEsol": 978.0, "RPBE": 977.0}, {"member": "C_i(0)", "note": "In r²SCAN it lies 82% above the host's phonon bands. The light atom with the largest share is C (82%), which is nearest to Si at 1.73 Å and Si at 1.81 Å.", "r²SCAN": 946.0, "HSE06": 947.0, "PBEsol": 940.0, "RPBE": 931.0}, {"member": "N_i(+1)", "note": "In r²SCAN it lies 70% above the host's phonon bands. The light atom with the largest share is N (70%), which is nearest to Si at 1.70 Å and Si at 1.78 Å.", "r²SCAN": 881.0, "HSE06": 898.0, "PBEsol": 844.0, "RPBE": 847.0}, {"member": "N_i(-1)", "note": "In r²SCAN it lies 135% above the host's phonon bands. The light atom with the largest share is N (80%), which is nearest to Si at 1.64 Å and Si at 1.64 Å.", "r²SCAN": 1221.0, "HSE06": 1228.0, "PBEsol": 1137.0, "RPBE": 1145.0}, {"member": "N_i(0)", "note": "In r²SCAN it lies 71% above the host's phonon bands. The light atom with the largest share is N (76%), which is nearest to Si at 1.73 Å and Si at 1.76 Å.", "r²SCAN": 888.0, "HSE06": 892.0, "PBEsol": 868.0, "RPBE": 862.0}, {"member": "O_i(0)", "note": "In r²SCAN it lies 123% above the host's phonon bands. The light atom with the largest share is O (80%), which is nearest to Si at 1.61 Å and Si at 1.61 Å.", "r²SCAN": 1160.0, "HSE06": 1170.0, "PBEsol": 1088.0, "RPBE": 1094.0}, {"member": "F_i(+1)", "note": "In r²SCAN it lies 16% above the host's phonon bands. The light atom with the largest share is F (80%), which is nearest to Si at 1.75 Å and Si at 1.75 Å.", "r²SCAN": 603.0, "HSE06": 600.0, "PBEsol": 546.0, "RPBE": 544.0}, {"member": "F_i(-1)", "note": "In r²SCAN no such mode was found. It's sensitive to the cell's size."}, {"member": "Na_i(+1)", "note": "In r²SCAN it lies 2% above the host's phonon bands. It's mostly a motion of the atoms about the light ones. It's sensitive to the cell's size.", "r²SCAN": 529.0, "PBEsol": 516.0, "RPBE": 524.0}, {"member": "Mg_i(+1)", "note": "In r²SCAN no such mode was found. A small gap between its levels may soften it."}, {"member": "Mg_i(+2)", "note": "In r²SCAN no such mode was found."}, {"member": "Al_i(+1)", "note": "In r²SCAN no such mode was found."}, {"member": "Al_i(+2)", "note": "In r²SCAN no such mode was found."}, {"member": "Si_i(+2)", "note": "In r²SCAN no such mode was found."}, {"member": "Si_i(-1)", "note": "In r²SCAN it lies 4% above the host's phonon bands. The light atom with the largest share is Si (18%), which is nearest to Si at 2.28 Å and Si at 2.42 Å.", "r²SCAN": 538.0, "HSE06": 541.0, "PBEsol": 514.0, "RPBE": 524.0}, {"member": "Si_i(0)", "note": "In r²SCAN no such mode was found. Its form may be metastable in r²SCAN."}, {"member": "Cl_i(+1)", "note": "In r²SCAN no such mode was found. The defect's other atoms may have a mode that lies higher, and above the bands."}], "agreement": {"margin": 10.0, "all methods": {"on_each_member's_sign": {"agree": 14, "disagree": 0}, "on_each_pair's_order": {"agree": 85, "disagree": 2, "too_close_to_tell": 4}}, "PBEsol against r²SCAN": {"on_each_member's_sign": {"agree": 14, "disagree": 0}, "on_each_pair's_order": {"agree": 86, "disagree": 2, "too_close_to_tell": 3}, "mean_difference": -48.1, "mean_absolute_difference_as_percent_of_the_mean_size": 5.0, "mean_absolute_difference_in_changes_between_members_as_percent_of_their_mean_size": 11.3}, "RPBE against r²SCAN": {"on_each_member's_sign": {"agree": 14, "disagree": 0}, "on_each_pair's_order": {"agree": 87, "disagree": 0, "too_close_to_tell": 4}, "mean_difference": -41.1, "mean_absolute_difference_as_percent_of_the_mean_size": 4.3, "mean_absolute_difference_in_changes_between_members_as_percent_of_their_mean_size": 8.7}, "HSE06 against r²SCAN": {"on_each_member's_sign": {"agree": 12, "disagree": 0}, "on_each_pair's_order": {"agree": 63, "disagree": 0, "too_close_to_tell": 3}, "mean_difference": 8.25, "mean_absolute_difference_as_percent_of_the_mean_size": 0.9, "mean_absolute_difference_in_changes_between_members_as_percent_of_their_mean_size": 1.8}}}]}